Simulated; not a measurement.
{"property": "how strain changes a point defect's energies", "host": "In0.5Ga0.5As ordered in (001) planes", "formula": "InGaAs2", "defect": "Ag on a site of Ga", "symbol": "Ag_Ga", "method": "Plane-wave PAW DFT, in a supercell of 256 sites with one k-point away from Γ, Gaussian smearing of 0.01 eV and no symmetry, at 0 K and without vibrations, dispersion or spin–orbit coupling. Each charge starts from its own lowest site, structure and spin, which a search of many sites, rebonded shapes and random moves had found in r²SCAN and HSE06, without strain. Other low shapes or spins were tried again here, and any that came lower was taken. HSE06 relaxed the atoms to 0.005 eV/Å without strain, and to 0.01 at each strain of the series. DD-r²SCAN and r²SCAN each moved the atoms again, without strain. Each method has its own lattice and elastic constants, and its cutoff's middle is 390 eV in HSE06, 450 eV in DD-r²SCAN and 450 eV in r²SCAN. DD-r²SCAN is a dielectric-dependent global hybrid on r²SCAN, whose 8.0% of exact exchange is the inverse of r²SCAN's optical permittivity. Each relaxed cell was searched for lower electronic states, with an open shell's net spin held. A strained one starts from the unstrained structure and magnetic order, so another form may come lower under strain. Dipoles come from the stress less the perfect supercell's, averaged over the defect's own symmetry. Charged formation energies have Kumagai and Oba's correction, with r²SCAN's static permittivity and its slope in the strain. Their dipoles take the band edge's own slope, in place of the program's estimated offset.", "known_error": "Against measurements, and as a share of their mean size, HSE06 missed the volumes of 12 dopants in Si, Ge, GaAs and diamond by 20% on average, the pressure shifts of 16 levels in Si, Ge, GaAs and InP by 19%, and the traceless dipoles of 6 defects in Si and diamond by 26%, with every clear sign right. Most of those levels' shifts are largely the band's own. No other host was checked, and so no oxide or nitride.", "definitions": "Strain and stress are positive in tension. The conventional cell's a lies along x and its b in the plane of x and y, and tensors are listed as xx, yy, zz, yz, xz and xy. The elastic dipole is minus the formation energy's slope in the strain, with the atoms' chemical potentials fixed. The relaxation volume is that energy's slope in the pressure, where 1 Å³ is 6.24 meV/GPa. It's the crystal's change of volume at a fixed number of sites. An atom's listed neighbours are only its nearest, and may leave out bonds that are over about a tenth longer. This ordered cell's [1 0 0] is zinc blende's [1 1 0]. A charged defect's values depend on where its electrons go, and have the Fermi level tied to the valence band's top unless they name the conduction band. Where a strain splits either edge, dipoles and slopes take its mean, while the series takes the highest valence state and the lowest conduction one. Under biaxial strain the crystal is a film on the named plane with a free face, and under uniaxial stress a bar along the named direction with free sides, both by linear elasticity. The values hold only for the printed form and its copies under the host's symmetry. Any form on an unlike site or along an unlike bond wasn't strained, though it can lie close in energy and have slopes of the other sign.", "notes": ["At the charge 0: Another spin lay close in the search, so the spin is uncertain.", "At a biaxial strain of -1% in HSE06, the search took the charge 0 to another electronic state, 0.01 eV lower.", "At a uniaxial strain of -1% in HSE06, the search took the charge 0 to another electronic state, 0.01 eV lower."], "host_crystal": {"space_group": "P-4m2", "a_b_c_Å": {"HSE06": [4.16, 4.16, 5.926], "DD-r²SCAN": [4.144, 4.144, 5.91], "r²SCAN": [4.153, 4.153, 5.922]}, "volume_per_atom_Å3": {"HSE06": 25.64, "DD-r²SCAN": 25.38, "r²SCAN": 25.54}, "bulk_modulus_GPa": {"HSE06": 64, "DD-r²SCAN": 66, "r²SCAN": 64}, "elastic_constants_in_HSE06_GPa": {"C11": 119, "C12": 24, "C13": 47, "C33": 100, "C44": 47, "C66": 25}, "band_gap_eV": {"HSE06": 0.61, "DD-r²SCAN": 0.67, "r²SCAN": 0.3}, "gap_under_pressure_meV_per_GPa": {"HSE06": 103.9, "DD-r²SCAN": 99.5, "r²SCAN": 96.0}, "dipole_to_add_per_unit_charge_for_the_conduction_band_in_HSE06_eV": [5.9, 5.9, 8.3, 0.0, 0.0, 0.0]}, "states": [{"charge": 0, "net_spin_μB": 0, "structure_in_HSE06": {"point_group_within_0.04_Å": "-42m", "in_words": "One Ag has 4 As at 2.57 Å, and lies on a site of Ga, which in the perfect crystal has 4 neighbours at a mean 2.49 Å.", "nearest_atoms_Å": ["Ag 0.00 0.00 0.00", "As 2.21 0.00 -1.30", "As 0.00 -2.21 1.30", "As -2.21 0.00 -1.30", "As 0.00 2.21 1.30"]}, "Bader_charges_and_volumes_in_HSE06": "Ag +0.09 e and 23.7 Å³; the perfect host's As -0.83 e and 31.3 Å³; the perfect host's Ga +0.83 e and 17.1 Å³; the perfect host's In +0.84 e and 22.9 Å³", "elastic_dipole_eV": {"HSE06": [4.6, 4.6, -3.9, 0.0, 0.0, 0.0], "DD-r²SCAN": [4.7, 4.7, -3.9, 0.0, 0.0, 0.0], "r²SCAN": [4.5, 4.5, -3.7, 0.0, 0.0, 0.0]}, "relaxation_volume_Å3": {"HSE06": 4.7, "DD-r²SCAN": 4.7, "r²SCAN": 4.7}, "slopes_of_the_formation_energy": {"meV_per_%_of_biaxial_strain": {"(0 0 1)": {"HSE06": -129, "DD-r²SCAN": -131, "r²SCAN": -125}}, "meV_per_%_of_strain_under_uniaxial_stress": {"[1 0 0]": {"HSE06": -63, "DD-r²SCAN": -64, "r²SCAN": -61}}}}, {"charge": -1, "net_spin_μB": 1, "structure_in_HSE06": {"point_group_within_0.04_Å": "-42m", "in_words": "One Ag has 4 As at 2.57 Å, and lies on a site of Ga, which in the perfect crystal has 4 neighbours at a mean 2.49 Å. The largest moments, in μB, are 0.15 on Ag, 0.11 on As, 0.11 on As and 0.11 on As.", "nearest_atoms_Å": ["Ag 0.00 0.00 0.00", "As 2.20 0.00 -1.33", "As 0.00 -2.20 1.33", "As -2.20 0.00 -1.33", "As 0.00 2.20 1.33"]}, "Bader_charges_and_volumes_in_HSE06": "Ag +0.10 e and 23.6 Å³", "elastic_dipole_eV": {"HSE06": [3.1, 3.1, 0.4, 0.0, 0.0, 0.0], "DD-r²SCAN": [3.1, 3.1, 0.4, 0.0, 0.0, 0.0], "r²SCAN": [2.9, 2.9, 0.4, 0.0, 0.0, 0.0]}, "relaxation_volume_Å3": {"HSE06": 5.6, "DD-r²SCAN": 5.5, "r²SCAN": 5.3}, "relaxation_volume_with_the_Fermi_level_at_the_conduction_band_Å3": {"HSE06": -11.0, "DD-r²SCAN": -10.5, "r²SCAN": -10.1}, "slopes_of_the_formation_energy": {"meV_per_%_of_biaxial_strain": {"(0 0 1)": {"HSE06": -58, "DD-r²SCAN": -59, "r²SCAN": -55}}, "meV_per_%_of_strain_under_uniaxial_stress": {"[1 0 0]": {"HSE06": -28, "DD-r²SCAN": -29, "r²SCAN": -27}}}}, {"charge": -2, "net_spin_μB": 0, "structure_in_HSE06": {"point_group_within_0.04_Å": "-42m", "in_words": "One Ag has 4 As at 2.56 Å, and lies on a site of Ga, which in the perfect crystal has 4 neighbours at a mean 2.49 Å.", "nearest_atoms_Å": ["Ag 0.00 0.00 0.00", "As 2.16 0.00 -1.38", "As 0.00 -2.16 1.38", "As -2.16 0.00 -1.38", "As 0.00 2.16 1.38"]}, "Bader_charges_and_volumes_in_HSE06": "Ag +0.07 e and 23.6 Å³", "elastic_dipole_eV": {"HSE06": [1.9, 1.9, 5.8, 0.0, 0.0, 0.0], "DD-r²SCAN": [1.9, 1.9, 5.8, 0.0, 0.0, 0.0], "r²SCAN": [1.7, 1.7, 5.4, 0.0, 0.0, 0.0]}, "relaxation_volume_Å3": {"HSE06": 7.9, "DD-r²SCAN": 7.6, "r²SCAN": 7.2}, "relaxation_volume_with_the_Fermi_level_at_the_conduction_band_Å3": {"HSE06": -25.4, "DD-r²SCAN": -24.3, "r²SCAN": -23.6}, "slopes_of_the_formation_energy": {"meV_per_%_of_biaxial_strain": {"(0 0 1)": {"HSE06": 17, "DD-r²SCAN": 17, "r²SCAN": 18}}, "meV_per_%_of_strain_under_uniaxial_stress": {"[1 0 0]": {"HSE06": 8, "DD-r²SCAN": 9, "r²SCAN": 9}}}}], "levels": [{"transition": "(0/-1)", "above_the_valence_band_eV": {"HSE06": 0.14, "DD-r²SCAN": 0.18, "r²SCAN": 0.09}, "growth_of_its_distance_from_the_valence_band_meV_per_GPa": {"HSE06": 6, "DD-r²SCAN": 5, "r²SCAN": 4}, "growth_of_its_distance_from_the_conduction_band_meV_per_GPa": {"HSE06": 98, "DD-r²SCAN": 95, "r²SCAN": 93}}, {"transition": "(-1/-2)", "notes": ["In r²SCAN it lies outside the gap."], "above_the_valence_band_eV": {"HSE06": 0.48, "DD-r²SCAN": 0.52, "r²SCAN": 0.4}, "growth_of_its_distance_from_the_valence_band_meV_per_GPa": {"HSE06": 14, "DD-r²SCAN": 13, "r²SCAN": 12}, "growth_of_its_distance_from_the_conduction_band_meV_per_GPa": {"HSE06": 90, "DD-r²SCAN": 86, "r²SCAN": 84}}], "agreement_of_the_methods": "Each of the defect's volumes and slopes has 3 methods. Of the 15 that aren't close to zero, they agree on every sign, and their range is a median 7% of the largest size. They agree on the order of the charges' volumes.", "series_in_HSE06": {"hydrostatic_pressure": {"volume_change_%": [-1.5, 0.0, 1.5], "pressure_GPa": [1.0, 0.0, -0.92], "band_gap_eV": [0.708, 0.608, 0.509], "charge_0": {"change_in_formation_energy_meV": [28, 0, -28], "mean_distance_from_Ag_to_its_4_nearest_As_Å": [2.552, 2.566, 2.581]}, "charge_-1": {"change_in_formation_energy_meV": [33, 0, -34], "mean_distance_from_Ag_to_its_4_nearest_As_Å": [2.554, 2.568, 2.582]}, "charge_-2": {"change_in_formation_energy_meV": [47, 0, -47], "mean_distance_from_Ag_to_its_4_nearest_As_Å": [2.548, 2.562, 2.576]}, "(0/-1)_above_the_valence_band_eV": [0.145, 0.139, 0.134], "(-1/-2)_above_the_valence_band_eV": [0.496, 0.483, 0.469]}, "biaxial_strain_on_(0 0 1)": {"strain_%": [-2.0, -1.0, 0.0, 1.0, 2.0], "stress_GPa": [-2.12, -1.02, 0.0, 0.96, 1.85], "volume_change_per_unit_strain": 1.05, "band_gap_eV": [0.675, 0.645, 0.608, 0.566, 0.484], "rise_of_the_valence_top_beyond_its_mean_slope_meV": [7, 2, 0, 1, 41], "what_spin–orbit_coupling_would_add_to_that_rise_meV": [1, 0, 0, 0, -10], "charge_0": {"change_in_formation_energy_meV": [161, 106, 0, -127, -248], "mean_distance_from_Ag_to_its_4_nearest_As_Å": [2.546, 2.562, 2.566, 2.577, 2.588]}, "charge_-1": {"change_in_formation_energy_meV": [112, 57, 0, -59, -155], "mean_distance_from_Ag_to_its_4_nearest_As_Å": [2.547, 2.557, 2.568, 2.579, 2.591]}, "charge_-2": {"change_in_formation_energy_meV": [-57, -22, 0, 12, -58], "mean_distance_from_Ag_to_its_4_nearest_As_Å": [2.539, 2.55, 2.562, 2.575, 2.588]}, "(0/-1)_above_the_valence_band_eV": [0.089, 0.09, 0.139, 0.207, 0.232], "(-1/-2)_above_the_valence_band_eV": [0.314, 0.403, 0.483, 0.554, 0.58], "notes": ["At +2%, (-1/-2) lies in the conduction band, so the charge -2 isn't stable in the gap there, though the supercell holds it."]}, "uniaxial_stress_along_[1 0 0]": {"strain_%": [-1.0, 0.0, 1.0], "stress_GPa": [-0.99, 0.0, 0.95], "volume_change_per_unit_strain": 0.52, "band_gap_eV": [0.587, 0.608, 0.552], "rise_of_the_valence_top_beyond_its_mean_slope_meV": [39, 0, 36], "what_spin–orbit_coupling_would_add_to_that_rise_meV": [-29, 0, -25], "charge_0": {"change_in_formation_energy_meV": [39, 0, -62], "mean_distance_from_Ag_to_its_4_nearest_As_Å": [2.569, 2.566, 2.571]}, "charge_-1": {"change_in_formation_energy_meV": [-11, 0, -64], "mean_distance_from_Ag_to_its_4_nearest_As_Å": [2.563, 2.568, 2.573]}, "charge_-2": {"change_in_formation_energy_meV": [-88, 0, -65], "mean_distance_from_Ag_to_its_4_nearest_As_Å": [2.557, 2.562, 2.568]}, "(0/-1)_above_the_valence_band_eV": [0.089, 0.139, 0.137], "(-1/-2)_above_the_valence_band_eV": [0.406, 0.483, 0.482]}}, "run_times": ["r²SCAN relaxation and search for lower states of the perfect supercell, in the DFT code (256 atoms): 312 s on 32 vCPUs (AMD EPYC).", "r²SCAN relaxation, in the DFT code (256 atoms): 406 s on 16 vCPUs (Intel Xeon 6975P-C).", "r²SCAN relaxation, in the DFT code (256 atoms): 483 s on 32 vCPUs (AMD EPYC 9755).", "HSE06 relaxation and search for lower states of the perfect supercell, in the DFT code (256 atoms): 104 s on one H200.", "HSE06 relaxation, in the DFT code, 2 runs (256 atoms): 31 to 57 s each on one H100.", "HSE06 relaxation and search for lower states, in the DFT code, 3 runs (256 atoms): 118 to 329 s each on one H100.", "HSE06 relaxations and searches for lower states under strain of the perfect supercell, in the DFT code, 3 runs (256 atoms): 194 to 353 s each on one H200.", "HSE06 relaxations and searches for lower states under strain, in the DFT code, 3 runs (256 atoms): 855 to 3,323 s each on one H100.", "DD-r²SCAN relaxation and search for lower states of the perfect supercell, in the DFT code (256 atoms): 133 s on one H200.", "DD-r²SCAN relaxation and search for lower states, in the DFT code, 3 runs (256 atoms): 149 to 691 s each on one H100.", "r²SCAN relaxation and search for lower states, in the DFT code, 3 runs (256 atoms): 819 to 1,739 s each on 32 vCPUs (AMD EPYC 9755)."]}